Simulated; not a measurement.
{"formula": "CsIrP4O12", "space_group": "P2_1", "property": "Bader charges", "method": {"name": "r²SCAN, with Bader's analysis of the density", "program": "our DFT code", "known_error": "In our tests on over 100 crystals, our DFT code's and VASP's mean charges of an element differed by 0.01 e in the median, and by about 0.3 e at most, in perchlorates, where our DFT code's match a calculation with all the electrons."}, "notes": ["Sites are numbered by element in the order of the structure's list, and are given only where an element's atoms differ by 0.05 e or more.", "A Bader charge is not an oxidation state: in a salt it's usually smaller, and in an alloy it also counts how the atoms share the space.", "Our own script averages the atoms' charges, and gives any maximum of the density on a bond between two like atoms of a non-metal or metalloid to those atoms.", "The values leave out spin–orbit coupling.", "The remaining notes are on the crystal's structure and ground state.", "In our tests on compounds of Rh, Ir, Pd, Pt or Au with oxygen or a halogen, the gap in r²SCAN was typically 30 to 50% narrower than HSE06's, which may itself be too wide.", "With spin–orbit coupling a gap in r²SCAN is usually too narrow, so it needn't be nearer the real one than the gap without."], "values": {"mean_charges_e": {"Cs": 0.94, "Ir": 1.62, "P": 3.87, "O": -1.5}, "charges_of_unlike_sites_e": {"O1": -1.44, "O2": -1.42, "O3": -1.53, "O4": -1.42, "O5": -1.43, "O6": -1.44, "O7": -1.43, "O8": -1.52, "O9": -1.6, "O10": -1.61, "O11": -1.59, "O12": -1.6}, "mean_basin_volumes_Å3": {"Cs": 37.1, "Ir": 13.5, "P": 2.9, "O": 16.1}}, "structure": {"cell": {"a": 5.157, "b": 13.386, "c": 7.628, "beta": 101.01}, "sites": [["Cs", "2a", 0.0919, -0.0055, 0.3361], ["Ir", "2a", -0.0031, 0.2294, 0.9889], ["P", "2a", 0.2866, 0.3135, 0.3561], ["P", "2a", 0.3729, 0.6779, 0.3994], ["P", "2a", 0.4756, 0.8654, 0.943], ["P", "2a", 0.4707, 0.0931, 0.9279], ["O", "2a", 0.1299, 0.7206, 0.2822], ["O", "2a", 0.1345, 0.2266, 0.2588], ["O", "2a", 0.1569, 0.4084, 0.3797], ["O", "2a", 0.2011, 0.0989, 0.9748], ["O", "2a", 0.2093, 0.8598, 0.9947], ["O", "2a", 0.3045, 0.3129, 0.9327], ["O", "2a", 0.3132, 0.6501, 0.9546], ["O", "2a", 0.3519, 0.6159, 0.5538], ["O", "2a", 0.4368, 0.273, 0.5443], ["O", "2a", 0.4408, 0.4797, 0.0515], ["O", "2a", 0.4611, 0.8334, 0.7431], ["O", "2a", 0.4536, 0.1177, 0.7243]], "relaxed_in": "r²SCAN", "starting_structure": "a guess, made by putting other elements into another crystal's structure, and relaxing or resizing it with learned potentials"}, "ground_state": {"method": "r²SCAN", "program": "our DFT code", "energy_above_hull_meV_per_atom": 0, "magnetic_order": "none"}, "run_times": {"this_property": ["Our DFT code, r²SCAN single point with Bader charges (36 atoms, 80 k-points): 18 s on 16 vCPUs (AMD EPYC)."]}}